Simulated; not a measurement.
{"material": "Pm-3m LaB₆(111) on I-42d SiO₂(101)", "family": "metals on semiconductors and insulators", "design": {"substrate": "SiO2 I-42d", "film": "LaB6", "fit": 1}, "method": "One abrupt interface between two stoichiometric slabs in vacuum, at 0 K, with the film strained to the substrate. Indices are on the axes of each space group's standard setting. Each crystal was relaxed beforehand in r²SCAN+rVV10 in VASP. The learned potential PET-MAD ranked its faces and endings, and with D3 chose the arrangement, and but for magnetic metals and some other magnets set the film's thinning and inner displacements and each slab's far face, which DFT holds as they are. r²SCAN+rVV10 in our DFT code (PAW, 480 eV, dipole correction) relaxed up to 6 Å on each side of the interface, and the same atoms of each slab alone, for up to three pairs of endings. The values are those of the pair with the highest work of separation less the cost of its two cuts, which is the potential's less what the bare slabs gain in DFT. Band edges are those of the unstrained bulk crystals in HSE06, plus any spin–orbit shift from r²SCAN in VASP, lined up by the atoms' potentials in each slab's middle, and followed to the interface along any field there.", "check_against_measurements": {"summary": "The barriers were compared with published measurements on 249 pairs, whatever face was measured and with a pair's two barriers related by its measured gap, and were 0.45 eV off for electrons and 0.53 for holes (root mean square), with the largest misses on wide gaps. Their differences between two substrates under one metal beat predicting none, though for electrons only narrowly without the gaps of over 5 eV, but those between two metals on one substrate didn't: they were 0.44 eV off against 0.38, though 70% of those measured at 0.2 eV or more had the right sign. The works were compared with those of 62 pairs, mostly from liquid drops on ceramics or glass and then raised by 28% (the median by which the solid metals' calculated surface energies exceed their liquids' measured surface tensions), and were 0.76 J/m² too high on average, most of all on nitrides, SiC and diamond, and their differences were worse than predicting none (1.04 against 0.54 J/m²). The dipole is unchecked. Where two metals' barriers were calculated to differ by 0.65 eV or more, the measured difference was typically a third of that, so a ranking of metals is the calculation's, and may not hold in real contacts. The 25 electron barriers that were calculated at 0.6 eV or less, with 1.5 eV or more for holes, were 0.5 eV too low on average. About a fifth of the library was added after this comparison: most of its magnets, ordered alloys and semimetals, every crystal of over 24 atoms, and those with Pr, Nd or a noble gas. Eleven electron barriers with those metals, seven of them Cr's, were then 0.77 eV off, or 0.43 without Cr on BN, which was 2.2 eV too low. Three more were stopped unfinished.", "properties": {"electron barrier": {"bar": "missed, with an error in a change of substrate of 0.63 eV, against a bar of 0.40 and 1.31 for predicting no change", "least_change_taken_as_resolved": "0.65 eV"}, "hole barrier": {"bar": "missed, with an error in a change of substrate of 0.80 eV, against a bar of 0.40 and 1.71 for predicting no change", "least_change_taken_as_resolved": "0.8 eV"}}, "failed": {"a barrier's change between two metals on one substrate": "an error of 0.44 eV, against a bar of 0.40 and 0.38 for predicting no change", "work of separation": "an error in a change of 1.04 J/m², against a bar of 0.45 and 0.54 for predicting no change"}}, "known_limit": "Against measurements of liquid metals on crystals with a gap, this method's works of separation did worse than predicting no change. They are those of ideal, clean faces, and can be many times the measured ones, above all on diamond, SiC and nitrides. Our DFT code often warns that a k-mesh, which is shifted off Γ, lacks the crystal's symmetry. For 107 bulk crystals with that warning, the HSE06 gaps were within 0.1 eV of VASP's. Its effect on the slabs is untested.", "warnings": ["Nothing tests how far the two crystals would react in time, or whether this interface could be grown. Other faces, endings or oxygen contents can give very different values."], "caution": "Some of these results are doubtful; see the notes after them.", "substrate": {"formula": "SiO2", "space_group": "I-42d", "lattice_lengths_A": [4.886, 4.886, 7.298], "face": "(101)", "cells_in_the_ending": 2, "outer_planes_before_relaxing": "O, Si₂O₂ at 1.6 Å, O₂ at 2.0 Å, Si₂O₂ at 2.5 Å", "on_the_relaxed_bare_face": "each element's outermost atom lies at a depth of 0.0 Å for O and 1.2 Å for Si", "hse06_gap_eV": 7.83, "r2scan_rvv10_gap_without_spin_orbit_coupling_eV": 6.53, "spin_orbit_coupling_included": false, "bare_ionisation_energy_eV": 10.0, "bare_electron_affinity_eV": 2.17}, "film": {"formula": "LaB6", "space_group": "Pm-3m", "lattice_lengths_A": [4.148, 4.148, 4.148], "face": "(111)", "cells_in_the_ending": 1, "outer_planes_before_relaxing": "B₃, La at 0.5 Å, B₃ at 1.0 Å, B₃ at 2.4 Å", "on_the_relaxed_bare_face": "each element's outermost atom lies at a depth of 0.0 Å for B and 0.5 Å for La", "note": "The lattice lengths are the unstrained crystal's, and the bare levels the strained film's.", "bare_work_function_eV": 3.94}, "fit": "3 cells of LaB₆(111) on 4 of SiO₂(101), with [11-2] along [010], in 85.8 Å² and 225 atoms; the film is strained by −0.2% and −3.8% in the plane and +1.7% along its normal", "values": {"electron_barrier_eV": 3.38, "hole_barrier_eV": 4.44, "work_of_separation_J_per_m2": 0.59, "shortest_distance_across_A": 1.5, "interface_dipole_eV": -1.61}, "standard_errors": {"electron_barrier_eV": 0.11, "hole_barrier_eV": 0.11, "interface_dipole_eV": 0.11}, "definitions": {"electron_barrier_eV": "The substrate's conduction edge less the Fermi level.", "hole_barrier_eV": "The Fermi level less the substrate's valence edge.", "work_of_separation_J_per_m2": "The energy to part the interface into two relaxed slabs, with the film still strained.", "shortest_distance_across_A": "The shortest distance between an atom of the substrate and one of the film.", "interface_dipole_eV": "How far joining raises the film's levels against the substrate's, from where a common vacuum level puts them.", "standard_errors": "Rough allowances for tied endings, a field in a slab, charge in r²SCAN's bands or a semimetal's gap on the k-mesh. They aren't statistical, and leave out the method's own error."}, "search": ["the learned potential PET-MAD, with D3's dispersion, relaxed 32 placings of 2 pairs of endings, and has a work of separation of 2.04 J/m² for this one", "SiO₂(101) is made neutral by a partly filled outer plane, and ends, before relaxing and in 2 cells of its face, in O, Si₂O₂ at 1.6 Å, O₂ at 2.0 Å, Si₂O₂ at 2.5 Å", "LaB₆ ends, before relaxing and in one cell of its face, in B₃, La at 0.5 Å, B₃ at 1.0 Å, B₃ at 2.4 Å"], "other_endings": ["in the same DFT with SiO₂ ending in O, O at 0.4 Å, Si₂O at 0.9 Å, O₂ at 2.5 Å, which ranks 0.84 J/m² behind: electron barrier 3.22 eV, hole barrier 4.60 eV, dipole −5.06 eV and work of separation 0.83 J/m², with a bare ionisation energy of 13.61 eV for SiO₂ and B–O nearest across (its joined cell's furthest atom, of O, moved 1.66 Å; less sure, for a field in a slab, states deep in a bare slab's gap, a rearranged joined cell and a rearranged bare slab)"], "bonding": "shortest distance across 1.50 Å (B–O, the film's atom first); contacts within 1.17 times their covalent radii and 0.7 Å of both atoms' shortest: B–O 1.2 per nm² at 1.50 Å, B–Si 2.3 per nm² at 2.03–2.04 Å, La–O 2.3 per nm² at 2.13–2.76 Å", "structure": {"cell_A": [[-9.771, 0.0, 0.0], [-4.886, -8.782, 0.0], [0.0, 0.0, 46.08]], "symbols": "O Si Si O O O O O O Si Si O O Si Si O O O O O O Si Si O O Si Si O O O O O O Si Si O O Si Si O O O O O O Si Si O O Si Si O O O O O O Si Si O O Si Si O O O O O O Si Si O O Si Si O O O O O O Si Si O O Si Si O O O O O O Si Si O O Si Si O O O O O O Si Si O O Si Si O O O O O O Si Si O B B B La B B B B B B La B B B B B B La B B B B B B La B B B B B B La B B B B B B La B B B B B B La B B B B B B La B B B B B B La B B B B B B La B B B B B B La B B B B B B La B B B B B B La B B B B B B La B B B B B B La B B B", "substrate_atoms": 120, "positions_from_the_learned_potential_A": [[-6.8, -6.27, 7.11], [-10.04, -2.19, 9.17], [-7.37, -6.56, 8.5], [-6.22, -3.24, 8.71], [-8.61, -7.64, 8.68], [-8.03, -5.21, 9.29], [-5.52, -0.69, 9.2], [-8.59, -2.63, 9.54], [-6.24, -7.03, 9.65], [-7.44, -3.81, 9.68], [-4.94, -7.94, 9.66], [-6.82, -3.65, 11.16], [-9.27, -8.12, 11.17], [-9.77, -8.15, 12.7], [-7.33, -3.76, 12.7], [-6.11, -0.42, 12.77], [-8.55, -4.81, 12.77], [-7.86, -2.32, 13.21], [-5.41, -6.72, 13.21], [-8.55, -8.62, 13.65], [-6.11, -4.23, 13.65], [-7.33, -0.89, 13.72], [-4.89, -5.28, 13.72], [-6.8, -0.97, 15.24], [-9.24, -5.36, 15.24], [-9.77, -5.44, 16.76], [-7.33, -1.04, 16.76], [-6.11, -6.49, 16.83], [-8.55, -2.1, 16.83], [-7.86, -8.39, 17.27], [-5.41, -4.0, 17.27], [-8.55, -5.9, 17.71], [-6.11, -1.51, 17.71], [-7.33, -6.95, 17.78], [-4.89, -2.56, 17.78], [-6.8, -7.03, 19.3], [-9.24, -2.64, 19.3], [-9.77, -2.72, 20.82], [-7.33, -7.11, 20.82], [-6.11, -3.77, 20.89], [-8.55, -8.16, 20.89], [-7.86, -5.67, 21.33], [-5.41, -1.28, 21.33], [-8.56, -3.18, 21.77], [-6.11, -7.59, 21.79], [-7.33, -4.23, 21.81], [-4.88, -8.63, 21.86], [-6.77, -4.28, 23.31], [-4.42, -0.08, 23.35], [-4.92, -0.09, 24.88], [-7.52, -4.46, 24.72], [-6.03, -1.21, 25.24], [-8.86, -5.34, 24.44], [-7.93, -3.03, 25.34], [-5.03, -7.36, 25.59], [-8.47, -0.6, 26.05], [-6.42, -5.15, 25.69], [-7.27, -1.78, 26.14], [-4.94, -5.76, 25.72], [-9.05, -5.99, 26.89], [-11.68, -6.27, 7.11], [-5.15, -2.19, 9.17], [-12.25, -6.56, 8.5], [-11.11, -3.24, 8.71], [-13.49, -7.64, 8.68], [-3.14, -5.21, 9.29], [-0.63, -0.69, 9.2], [-3.71, -2.63, 9.54], [-11.12, -7.03, 9.65], [-2.56, -3.81, 9.68], [-9.82, -7.94, 9.66], [-11.7, -3.65, 11.16], [-14.15, -8.12, 11.17], [-4.89, -8.15, 12.7], [-2.44, -3.76, 12.7], [-1.22, -0.42, 12.77], [-3.66, -4.81, 12.77], [-2.97, -2.32, 13.21], [-10.3, -6.72, 13.21], [-13.44, -8.62, 13.65], [-10.99, -4.23, 13.65], [-2.44, -0.89, 13.72], [-9.77, -5.28, 13.72], [-1.92, -0.97, 15.24], [-4.36, -5.36, 15.24], [-4.89, -5.44, 16.76], [-2.44, -1.04, 16.76], [-10.99, -6.49, 16.83], [-3.66, -2.1, 16.83], [-12.74, -8.39, 17.27], [-10.3, -4.0, 17.27], [-3.66, -5.9, 17.71], [-1.22, -1.51, 17.71], [-12.21, -6.95, 17.78], [-9.77, -2.56, 17.78], [-11.69, -7.03, 19.3], [-4.36, -2.64, 19.3], [-4.89, -2.72, 20.82], [-12.21, -7.11, 20.82], [-10.99, -3.77, 20.89], [-13.44, -8.16, 20.89], [-12.74, -5.67, 21.33], [-10.3, -1.28, 21.33], [-3.68, -3.18, 21.77], [-10.99, -7.57, 21.78], [-2.45, -4.21, 21.83], [-9.78, -8.64, 21.83], [-11.71, -4.11, 23.36], [-14.13, -8.76, 23.42], [-9.63, -0.05, 24.99], [-2.55, -4.25, 24.84], [-1.13, -1.01, 25.2], [-3.94, -5.1, 24.63], [-2.91, -2.88, 25.67], [-10.44, -7.42, 25.16], [-3.61, -0.35, 25.79], [-11.21, -5.01, 25.72], [-2.4, -1.38, 26.16], [-9.89, -5.94, 25.54], [-4.25, -5.33, 27.14], [-9.77, -5.31, 38.97], [-9.77, -1.07, 38.97], [-3.5, -3.19, 38.97], [-2.77, -0.26, 38.54], [-10.42, -4.05, 38.19], [-10.43, -2.33, 38.19], [-2.11, -3.19, 38.18], [-1.62, -2.32, 36.7], [-11.39, -4.06, 36.7], [-9.92, -3.19, 36.71], [-4.37, -3.19, 36.17], [-2.25, -1.14, 35.71], [-7.13, -8.17, 35.71], [-3.74, -0.27, 35.7], [-8.13, -8.17, 34.26], [-3.23, -1.15, 34.26], [-1.75, -0.25, 34.27], [-10.88, -3.19, 33.77], [-8.76, -7.0, 33.26], [-3.86, -2.31, 33.24], [-0.46, -0.26, 33.25], [-9.75, -5.22, 31.83], [-9.76, -1.12, 31.8], [-3.37, -3.18, 31.78], [-2.73, -0.27, 31.33], [-10.37, -4.01, 30.85], [-10.39, -2.26, 30.78], [-2.09, -3.14, 30.75], [-1.54, -2.31, 29.25], [-11.3, -4.05, 29.34], [-9.82, -3.16, 29.37], [-4.28, -3.27, 28.69], [-2.18, -1.15, 28.15], [-7.07, -8.29, 28.63], [-3.56, -0.29, 28.63], [-4.88, -2.39, 38.97], [-9.77, -6.92, 38.97], [-8.39, -0.27, 38.97], [-12.54, -6.12, 38.54], [-5.54, -1.12, 38.19], [-10.43, -8.19, 38.19], [-7.0, -0.26, 38.18], [-11.39, -8.18, 36.7], [-6.51, -1.13, 36.7], [-5.03, -0.26, 36.71], [-9.25, -0.27, 36.17], [-12.02, -7.0, 35.71], [-12.02, -5.24, 35.71], [-3.74, -6.12, 35.7], [-3.25, -5.25, 34.26], [-13.0, -7.01, 34.26], [-11.52, -6.11, 34.27], [-5.99, -0.27, 33.77], [-3.86, -4.06, 33.24], [-13.62, -8.18, 33.25], [-10.24, -6.12, 33.26], [-4.87, -2.32, 31.79], [-9.77, -7.01, 31.82], [-8.26, -0.29, 31.79], [-12.49, -6.13, 31.32], [-5.52, -1.18, 30.76], [-10.41, -8.21, 30.81], [-7.0, -0.32, 30.73], [-11.36, -8.2, 29.3], [-6.45, -1.16, 29.24], [-4.98, -0.28, 29.34], [-9.17, -0.27, 28.63], [-12.05, -6.92, 28.56], [-11.92, -5.37, 28.69], [-3.71, -6.03, 28.3], [-4.88, -8.24, 38.97], [-4.88, -4.0, 38.97], [-8.39, -6.12, 38.97], [-7.66, -3.19, 38.54], [-5.54, -6.98, 38.19], [-5.54, -5.26, 38.19], [-7.0, -6.12, 38.18], [-6.51, -5.25, 36.7], [-6.51, -6.99, 36.7], [-5.03, -6.12, 36.71], [-9.25, -6.12, 36.17], [-7.13, -4.07, 35.71], [-7.13, -2.31, 35.71], [-8.62, -3.19, 35.7], [-8.13, -2.32, 34.26], [-8.11, -4.08, 34.26], [-6.63, -3.18, 34.27], [-5.99, -6.12, 33.77], [-8.75, -1.15, 33.24], [-8.75, -5.25, 33.27], [-5.35, -3.18, 33.24], [-4.84, -8.17, 31.83], [-4.85, -4.07, 31.81], [-8.26, -6.13, 31.83], [-7.61, -3.2, 31.34], [-5.46, -7.0, 30.85], [-5.46, -5.25, 30.84], [-6.94, -6.12, 30.84], [-6.42, -5.24, 29.37], [-6.42, -7.01, 29.36], [-4.93, -6.15, 29.44], [-9.19, -6.15, 29.0], [-7.05, -3.95, 28.61], [-7.04, -2.32, 28.09], [-8.41, -3.15, 28.64]], "relaxed_positions_A": [[-6.8, -6.27, 7.11], [-10.04, -2.19, 9.17], [-7.37, -6.56, 8.5], [-6.22, -3.24, 8.71], [-8.61, -7.64, 8.68], [-8.03, -5.21, 9.29], [-5.52, -0.69, 9.2], [-8.59, -2.63, 9.54], [-6.24, -7.03, 9.65], [-7.44, -3.81, 9.68], [-4.94, -7.94, 9.66], [-6.82, -3.65, 11.16], [-9.27, -8.12, 11.17], [-9.77, -8.15, 12.7], [-7.33, -3.76, 12.7], [-6.11, -0.42, 12.77], [-8.55, -4.81, 12.77], [-7.86, -2.32, 13.21], [-5.41, -6.72, 13.21], [-8.55, -8.62, 13.65], [-6.11, -4.23, 13.65], [-7.33, -0.89, 13.72], [-4.89, -5.28, 13.72], [-6.8, -0.97, 15.24], [-9.24, -5.36, 15.24], [-9.77, -5.44, 16.76], [-7.33, -1.04, 16.76], [-6.11, -6.49, 16.83], [-8.55, -2.1, 16.83], [-7.86, -8.39, 17.27], [-5.41, -4.0, 17.27], [-8.55, -5.9, 17.71], [-6.11, -1.51, 17.71], [-7.33, -6.95, 17.78], [-4.89, -2.56, 17.78], [-6.8, -7.03, 19.3], [-9.24, -2.64, 19.3], [-9.77, -2.72, 20.82], [-7.33, -7.11, 20.82], [-6.11, -3.77, 20.89], [-8.55, -8.16, 20.89], [-7.86, -5.67, 21.33], [-5.41, -1.28, 21.33], [-8.55, -3.18, 21.76], [-6.1, -7.58, 21.78], [-7.33, -4.23, 21.82], [-4.88, -8.64, 21.88], [-6.73, -4.27, 23.31], [-4.42, -0.11, 23.36], [-4.97, -0.09, 24.88], [-7.49, -4.5, 24.72], [-6.09, -1.22, 25.23], [-8.81, -5.38, 24.36], [-7.94, -3.08, 25.35], [-4.95, -7.33, 25.64], [-8.52, -0.66, 26.04], [-6.36, -5.15, 25.69], [-7.31, -1.82, 26.16], [-4.86, -5.72, 25.78], [-8.96, -6.1, 26.76], [-11.68, -6.27, 7.11], [-5.15, -2.19, 9.17], [-12.25, -6.56, 8.5], [-11.11, -3.24, 8.71], [-13.49, -7.64, 8.68], [-3.14, -5.21, 9.29], [-0.63, -0.69, 9.2], [-3.71, -2.63, 9.54], [-11.12, -7.03, 9.65], [-2.56, -3.81, 9.68], [-9.82, -7.94, 9.66], [-11.7, -3.65, 11.16], [-14.15, -8.12, 11.17], [-4.89, -8.15, 12.7], [-2.44, -3.76, 12.7], [-1.22, -0.42, 12.77], [-3.66, -4.81, 12.77], [-2.97, -2.32, 13.21], [-10.3, -6.72, 13.21], [-13.44, -8.62, 13.65], [-10.99, -4.23, 13.65], [-2.44, -0.89, 13.72], [-9.77, -5.28, 13.72], [-1.92, -0.97, 15.24], [-4.36, -5.36, 15.24], [-4.89, -5.44, 16.76], [-2.44, -1.04, 16.76], [-10.99, -6.49, 16.83], [-3.66, -2.1, 16.83], [-12.74, -8.39, 17.27], [-10.3, -4.0, 17.27], [-3.66, -5.9, 17.71], [-1.22, -1.51, 17.71], [-12.21, -6.95, 17.78], [-9.77, -2.56, 17.78], [-11.69, -7.03, 19.3], [-4.36, -2.64, 19.3], [-4.89, -2.72, 20.82], [-12.21, -7.11, 20.82], [-10.99, -3.77, 20.89], [-13.44, -8.16, 20.89], [-12.74, -5.67, 21.33], [-10.3, -1.28, 21.33], [-3.67, -3.18, 21.75], [-10.98, -7.57, 21.77], [-2.45, -4.21, 21.84], [-9.77, -8.64, 21.85], [-11.69, -4.08, 23.36], [-14.15, -8.74, 23.44], [-9.64, -0.02, 25.02], [-2.5, -4.22, 24.86], [-1.21, -0.9, 25.21], [-3.87, -5.09, 24.67], [-2.88, -2.86, 25.66], [-10.5, -7.41, 25.08], [-3.69, -0.35, 25.83], [-11.11, -4.96, 25.69], [-2.44, -1.35, 26.19], [-9.86, -5.97, 25.48], [-4.18, -5.27, 27.19], [-9.79, -5.34, 38.95], [-9.79, -1.09, 38.95], [-3.53, -3.22, 38.95], [-2.79, -0.29, 38.53], [-10.44, -4.07, 38.17], [-10.45, -2.36, 38.18], [-2.13, -3.22, 38.16], [-1.64, -2.35, 36.69], [-11.41, -4.08, 36.69], [-9.94, -3.22, 36.7], [-4.39, -3.22, 36.16], [-2.27, -1.17, 35.69], [-7.15, -8.19, 35.69], [-3.76, -0.29, 35.69], [-8.15, -8.2, 34.25], [-3.25, -1.18, 34.25], [-1.77, -0.28, 34.25], [-10.9, -3.22, 33.75], [-8.77, -7.03, 33.25], [-3.87, -2.34, 33.23], [-0.48, -0.29, 33.23], [-9.75, -5.26, 31.81], [-9.76, -1.16, 31.79], [-3.37, -3.21, 31.79], [-2.72, -0.31, 31.33], [-10.36, -4.06, 30.8], [-10.37, -2.3, 30.75], [-2.09, -3.19, 30.75], [-1.57, -2.35, 29.26], [-11.31, -4.1, 29.32], [-9.82, -3.2, 29.34], [-4.33, -3.23, 28.74], [-2.18, -1.17, 28.19], [-7.06, -8.29, 28.51], [-3.59, -0.28, 28.49], [-4.9, -2.41, 38.95], [-9.79, -6.95, 38.95], [-8.41, -0.29, 38.95], [-12.56, -6.14, 38.53], [-5.56, -1.15, 38.17], [-10.45, -8.21, 38.18], [-7.02, -0.29, 38.16], [-11.41, -8.2, 36.69], [-6.53, -1.16, 36.69], [-5.05, -0.29, 36.7], [-9.28, -0.29, 36.16], [-12.04, -7.02, 35.69], [-12.04, -5.27, 35.69], [-3.76, -6.15, 35.69], [-3.27, -5.27, 34.25], [-13.02, -7.03, 34.25], [-11.54, -6.14, 34.25], [-6.02, -0.29, 33.75], [-3.87, -4.09, 33.23], [-13.63, -8.2, 33.24], [-10.26, -6.14, 33.24], [-4.87, -2.34, 31.79], [-9.77, -7.03, 31.8], [-8.25, -0.31, 31.79], [-12.51, -6.12, 31.29], [-5.49, -1.19, 30.75], [-10.39, -8.21, 30.78], [-6.99, -0.32, 30.73], [-11.37, -8.2, 29.3], [-6.44, -1.18, 29.25], [-4.97, -0.27, 29.32], [-9.18, -0.31, 28.7], [-12.03, -6.98, 28.4], [-11.81, -5.47, 28.64], [-3.71, -6.13, 28.32], [-4.9, -8.27, 38.95], [-4.91, -4.02, 38.95], [-8.41, -6.15, 38.95], [-7.68, -3.22, 38.53], [-5.56, -7.0, 38.17], [-5.56, -5.29, 38.18], [-7.02, -6.14, 38.16], [-6.53, -5.28, 36.69], [-6.53, -7.01, 36.69], [-5.05, -6.15, 36.7], [-9.28, -6.15, 36.16], [-7.15, -4.09, 35.69], [-7.15, -2.34, 35.69], [-8.64, -3.22, 35.69], [-8.15, -2.35, 34.25], [-8.13, -4.11, 34.25], [-6.65, -3.21, 34.25], [-6.02, -6.15, 33.75], [-8.76, -1.18, 33.23], [-8.76, -5.27, 33.25], [-5.37, -3.21, 33.23], [-4.86, -8.2, 31.82], [-4.86, -4.09, 31.8], [-8.26, -6.15, 31.82], [-7.61, -3.22, 31.31], [-5.47, -7.02, 30.83], [-5.48, -5.27, 30.82], [-6.96, -6.15, 30.81], [-6.43, -5.26, 29.35], [-6.45, -7.04, 29.37], [-4.94, -6.19, 29.43], [-9.15, -6.14, 28.88], [-7.06, -4.01, 28.49], [-7.03, -2.32, 28.11], [-8.45, -3.22, 28.5]], "largest_force_eV_per_A": 0.074}, "notes_on_the_results": {"warnings": ["The slab of SiO₂ carries a field, by which its levels are put 0.71 eV higher at the interface than in its middle. The values are less sure for that.", "Alone, the slab of SiO₂ has states deep in its gap, as a face that isn't fully reconstructed does. Its bare levels, the dipole and the work may therefore be far from a real surface's, and so may the line-up where the crystals hardly bond.", "Alone, the slab of SiO₂ has rearranged, moving an atom of Si by 2.1 Å. Its bare levels are that slab's, and the work is measured against it."]}, "run_times": ["structure search with the learned potential PET-MAD and D3 (225 atoms): 812 s on 16 vCPUs (AMD EPYC).", "r²SCAN+rVV10 potentials and edges of a bulk crystal in our DFT code (6 atoms): 6 s on 16 vCPUs (AMD EPYC).", "HSE06 band edges of a bulk crystal in our DFT code (6 atoms): 8 s on 16 vCPUs (AMD EPYC).", "r²SCAN+rVV10 relaxation of a slab in our DFT code, 5 runs (105 to 225 atoms): 69 to 476 s each on 16 vCPUs (AMD EPYC, Intel Xeon).", "r²SCAN+rVV10 single point of a slab in our DFT code, 5 runs (105 to 225 atoms): 47 to 803 s each on 16 vCPUs (AMD EPYC, Intel Xeon)."]}